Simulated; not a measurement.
{"material": "R-3m CdCN₂(01-12) on P4/nmm WO₃(001)", "family": "junctions of semiconductors and insulators", "design": {"substrate": "WO3", "film": "CdCN2", "fit": 1}, "method": "One abrupt interface between two stoichiometric slabs in vacuum, at 0 K, with the film strained to the substrate. Indices are on the axes of each space group's standard setting. Each crystal was relaxed beforehand in r²SCAN+rVV10 in VASP. The learned potential PET-MAD ranked its faces and endings, and with D3 chose the arrangement, and but for magnetic metals and some other magnets set the film's thinning and inner displacements and each slab's far face, which DFT holds as they are. r²SCAN+rVV10 in our DFT code (PAW, 480 eV, dipole correction) relaxed up to 6 Å on each side of the interface, and the same atoms of each slab alone, for up to three pairs of endings. The values are those of the pair with the highest work of separation less the cost of its two cuts, which is the potential's less what the bare slabs gain in DFT. Band edges are those of the unstrained bulk crystals in HSE06, plus any spin–orbit shift from r²SCAN in VASP, lined up by the atoms' potentials in each slab's middle, and followed to the interface along any field there.", "check_against_measurements": {"summary": "The valence offsets were compared with published measurements on 103 pairs, whatever face was measured, and the conduction offsets on 40, many of them derived from measured gaps. They were 0.91 and 0.93 eV off (root mean square). Half of the valence offsets were within 0.38 eV, but 19 missed by over 1 eV, and the worst by 3.9 eV. Sorted afterwards, those with a face that is said to be made neutral by a partly filled plane, or with a warning of a field, did no better than predicting no change, and those with a gap of over 6 eV were about 1.2 eV off. The work and the dipole are unchecked. About a fifth of the library was added after this comparison: most of its magnets, ordered alloys and semimetals, every crystal of over 24 atoms, and those with Pr, Nd or a noble gas.", "properties": {"valence offset": {"bar": "missed, with a mean error in a change of 0.92 eV, against a bar of 0.35 and 1.76 for predicting no change", "least_change_taken_as_resolved": "0.95 eV"}, "conduction offset": {"bar": "missed, with a mean error in a change of 0.70 eV, against a bar of 0.35 and 1.42 for predicting no change", "least_change_taken_as_resolved": "0.95 eV"}}}, "known_limit": "Our DFT code often warns that a k-mesh, which is shifted off Γ, lacks the crystal's symmetry. For 107 bulk crystals with that warning, the HSE06 gaps were within 0.1 eV of VASP's. Its effect on the slabs is untested.", "warnings": ["Nothing tests how far the two crystals would react in time, or whether this interface could be grown. Other faces, endings or oxygen contents can give very different values."], "caution": "Some of these results are doubtful; see the notes after them.", "substrate": {"formula": "WO3", "space_group": "P4/nmm", "lattice_lengths_A": [5.302, 5.302, 3.92], "face": "(001)", "cells_in_the_ending": 1, "outer_planes_before_relaxing": "O, WO₄ at 2.0 Å, W at 2.3 Å (the cut goes through a plane of O₂, and leaves it partly filled, with O)", "on_the_relaxed_bare_face": "each element's outermost atom lies at a depth of 0.0 Å for O and 1.7 Å for W", "hse06_gap_eV": 1.66, "r2scan_rvv10_gap_without_spin_orbit_coupling_eV": 0.94, "spin_orbit_coupling_included": true, "bare_ionisation_energy_eV": 8.54, "bare_electron_affinity_eV": 6.88}, "film": {"formula": "CdCN2", "space_group": "R-3m", "lattice_lengths_A": [3.533, 3.533, 14.586], "face": "(01-12)", "cells_in_the_ending": 1, "outer_planes_before_relaxing": "N, CdC at 0.5 Å, N at 1.0 Å, N at 2.8 Å", "on_the_relaxed_bare_face": "each element's outermost atom lies at a depth of 0.0 Å for N, 0.3 Å for C and 0.4 Å for Cd", "note": "The lattice lengths are the unstrained crystal's, and the bare levels the strained film's.", "hse06_gap_eV": 3.6, "r2scan_rvv10_gap_without_spin_orbit_coupling_eV": 2.73, "spin_orbit_coupling_included": true, "bare_ionisation_energy_eV": 5.68, "bare_electron_affinity_eV": 2.08}, "fit": "3 cells of CdCN₂(01-12) on 2 of WO₃(001), with [01-1-1] along [100], in 56.2 Å² and 180 atoms; the film is strained by +0.6% and +0.1% in the plane and +0.1% along its normal", "values": {"valence_offset_eV": 1.77, "conduction_offset_eV": 3.7, "work_of_separation_J_per_m2": 0.42, "shortest_distance_across_A": 2.34, "interface_dipole_eV": -1.1, "alignment": "a broken gap (type III), with the lower conduction edge in WO₃ and the higher valence edge in CdCN₂"}, "standard_errors": {"valence_offset_eV": 0.2, "conduction_offset_eV": 0.2, "interface_dipole_eV": 0.2}, "definitions": {"valence_offset_eV": "The film's valence edge less the substrate's.", "conduction_offset_eV": "The film's conduction edge less the substrate's.", "work_of_separation_J_per_m2": "The energy to part the interface into two relaxed slabs, with the film still strained.", "shortest_distance_across_A": "The shortest distance between an atom of the substrate and one of the film.", "interface_dipole_eV": "How far joining raises the film's levels against the substrate's, from where a common vacuum level puts them.", "standard_errors": "Rough allowances for tied endings, a field in a slab, charge in r²SCAN's bands or a semimetal's gap on the k-mesh. They aren't statistical, and leave out the method's own error."}, "search": ["the learned potential PET-MAD, with D3's dispersion, relaxed 32 placings, and has a work of separation of 0.48 J/m² for this one", "WO₃ ends, before relaxing and in one cell of its face, in O, WO₄ at 2.0 Å, W at 2.3 Å (the cut goes through a plane of O₂, and leaves it partly filled, with O)", "CdCN₂ ends, before relaxing and in one cell of its face, in N, CdC at 0.5 Å, N at 1.0 Å, N at 2.8 Å"], "other_endings": [], "bonding": "shortest distance across 2.34 Å (Cd–O, the film's atom first); contacts within 1.17 times their covalent radii and 0.7 Å of both atoms' shortest: Cd–O 3.6 per nm² at 2.34 Å", "structure": {"cell_A": [[5.302, 0.0, 0.0], [0.0, 10.605, 0.0], [0.0, 0.0, 57.6]], "symbols": "O W O O O O W O O W O O O O W O O W O O O O W O O W O O O O W O O W O O O O W O O W O O O O W O O W O O O O W O O W O O O O W O O W O O O O W O O W O O O O W O O W O O O O W O O W O O O O W O N Cd C N N Cd C N N Cd C N N Cd C N N Cd C N N Cd C N N Cd C N N Cd C N N Cd C N N Cd C N N Cd C N N Cd C N N Cd C N N Cd C N N Cd C N N Cd C N N Cd C N N Cd C N N Cd C N N Cd C N N Cd C N", "substrate_atoms": 96, "positions_from_the_learned_potential_A": [[5.3, 2.65, 7.27], [0.01, 2.65, 8.95], [3.95, 1.3, 9.23], [1.35, 1.3, 9.23], [1.35, 4.01, 9.22], [3.94, 4.0, 9.22], [2.66, 0.0, 9.65], [5.3, 2.66, 11.28], [2.65, 10.6, 11.36], [0.0, 2.65, 13.03], [3.98, 1.33, 13.29], [1.33, 1.33, 13.29], [1.33, 3.98, 13.29], [3.98, 3.98, 13.29], [2.65, 0.0, 13.54], [0.0, 2.65, 15.2], [2.65, 0.0, 15.3], [0.0, 2.65, 16.95], [3.98, 1.33, 17.21], [1.33, 1.33, 17.21], [1.33, 3.98, 17.21], [3.98, 3.98, 17.21], [2.65, 0.0, 17.47], [0.0, 2.65, 19.12], [2.65, 0.0, 19.22], [0.0, 2.65, 20.87], [3.98, 1.33, 21.13], [1.33, 1.33, 21.13], [1.33, 3.98, 21.13], [3.98, 3.98, 21.13], [2.65, 0.0, 21.39], [0.0, 2.65, 23.04], [2.65, 0.0, 23.14], [0.0, 2.65, 24.79], [3.98, 1.33, 25.05], [1.33, 1.33, 25.05], [1.33, 3.98, 25.05], [3.98, 3.98, 25.05], [2.65, 10.6, 25.37], [0.01, 2.66, 27.05], [2.65, 10.59, 27.13], [5.29, 2.65, 28.76], [4.0, 1.34, 29.14], [1.31, 1.35, 29.16], [1.3, 3.96, 29.16], [3.99, 3.96, 29.14], [2.64, 0.01, 29.4], [2.68, 0.11, 31.11], [5.3, 7.95, 7.27], [0.01, 7.96, 8.95], [3.95, 6.6, 9.23], [1.35, 6.6, 9.23], [1.35, 9.31, 9.22], [3.94, 9.3, 9.22], [2.66, 5.3, 9.65], [5.3, 7.96, 11.28], [2.65, 5.3, 11.36], [0.0, 7.95, 13.03], [3.98, 6.63, 13.29], [1.33, 6.63, 13.29], [1.33, 9.28, 13.29], [3.98, 9.28, 13.29], [2.65, 5.3, 13.54], [0.0, 7.95, 15.2], [2.65, 5.3, 15.3], [0.0, 7.95, 16.95], [3.98, 6.63, 17.21], [1.33, 6.63, 17.21], [1.33, 9.28, 17.21], [3.98, 9.28, 17.21], [2.65, 5.3, 17.47], [0.0, 7.95, 19.12], [2.65, 5.3, 19.22], [0.0, 7.95, 20.87], [3.98, 6.63, 21.13], [1.33, 6.63, 21.13], [1.33, 9.28, 21.13], [3.98, 9.28, 21.13], [2.65, 5.3, 21.39], [0.0, 7.95, 23.04], [2.65, 5.3, 23.14], [0.0, 7.95, 24.79], [3.98, 6.63, 25.05], [1.33, 6.63, 25.05], [1.33, 9.28, 25.05], [3.98, 9.28, 25.05], [2.65, 5.31, 25.37], [0.01, 7.96, 27.07], [2.65, 5.31, 27.13], [5.3, 7.96, 28.78], [4.0, 6.65, 29.18], [1.3, 6.66, 29.22], [1.3, 9.26, 29.22], [3.99, 9.25, 29.19], [2.64, 5.29, 29.4], [2.68, 5.21, 31.11], [0.01, 6.27, 50.33], [1.42, 4.51, 49.94], [4.14, 6.28, 50.03], [2.94, 6.28, 49.7], [1.29, 8.04, 47.59], [2.79, 6.27, 47.27], [0.13, 4.51, 47.19], [4.28, 4.5, 46.78], [2.46, 6.32, 44.93], [3.99, 4.48, 44.43], [1.34, 6.24, 44.43], [0.22, 6.16, 43.93], [3.65, 8.08, 42.1], [5.18, 6.24, 41.6], [2.53, 4.47, 41.6], [1.41, 4.4, 41.1], [4.84, 6.32, 39.28], [1.07, 4.48, 38.78], [3.72, 6.24, 38.78], [2.6, 6.16, 38.28], [0.79, 7.97, 36.49], [2.27, 6.19, 35.96], [4.92, 4.42, 35.99], [3.79, 4.41, 35.53], [2.04, 6.27, 33.68], [3.58, 4.45, 33.13], [0.87, 6.26, 33.27], [5.02, 6.24, 32.88], [0.01, 9.81, 50.33], [1.42, 8.04, 49.94], [4.14, 9.81, 50.03], [2.94, 9.81, 49.7], [1.29, 0.97, 47.59], [2.79, 9.81, 47.27], [0.13, 8.04, 47.19], [4.28, 8.04, 46.78], [2.46, 9.85, 44.93], [3.99, 8.01, 44.43], [1.34, 9.78, 44.43], [0.22, 9.7, 43.93], [3.65, 1.01, 42.1], [5.18, 9.78, 41.6], [2.53, 8.01, 41.6], [1.41, 7.93, 41.1], [4.84, 9.85, 39.28], [1.07, 8.01, 38.78], [3.72, 9.78, 38.78], [2.6, 9.7, 38.28], [0.76, 0.92, 36.45], [2.27, 9.75, 35.96], [4.94, 7.97, 36.07], [3.79, 7.97, 35.66], [2.04, 9.67, 33.68], [3.59, 7.97, 33.29], [0.87, 9.68, 33.27], [5.02, 9.69, 32.88], [0.01, 2.74, 50.33], [1.42, 0.97, 49.94], [4.14, 2.74, 50.03], [2.94, 2.74, 49.7], [1.29, 4.51, 47.59], [2.79, 2.74, 47.27], [0.13, 0.97, 47.19], [4.28, 0.97, 46.78], [2.46, 2.78, 44.93], [3.99, 0.94, 44.43], [1.34, 2.71, 44.43], [0.22, 2.63, 43.93], [3.65, 4.55, 42.1], [5.18, 2.71, 41.6], [2.53, 0.94, 41.6], [1.41, 0.86, 41.1], [4.84, 2.78, 39.28], [1.07, 0.94, 38.78], [3.72, 2.71, 38.78], [2.6, 2.63, 38.28], [0.76, 4.42, 36.45], [2.25, 2.67, 35.88], [4.92, 0.92, 35.99], [3.79, 0.92, 35.53], [2.04, 2.67, 33.51], [3.58, 0.89, 33.13], [0.87, 2.66, 33.1], [5.02, 2.66, 32.71]], "relaxed_positions_A": [[5.3, 2.65, 7.27], [0.01, 2.65, 8.95], [3.95, 1.3, 9.23], [1.35, 1.3, 9.23], [1.35, 4.01, 9.22], [3.94, 4.0, 9.22], [2.66, 0.0, 9.65], [5.3, 2.66, 11.28], [2.65, 10.6, 11.36], [0.0, 2.65, 13.03], [3.98, 1.33, 13.29], [1.33, 1.33, 13.29], [1.33, 3.98, 13.29], [3.98, 3.98, 13.29], [2.65, 0.0, 13.54], [0.0, 2.65, 15.2], [2.65, 0.0, 15.3], [0.0, 2.65, 16.95], [3.98, 1.33, 17.21], [1.33, 1.33, 17.21], [1.33, 3.98, 17.21], [3.98, 3.98, 17.21], [2.65, 0.0, 17.47], [0.0, 2.65, 19.12], [2.65, 0.0, 19.22], [0.0, 2.65, 20.87], [3.98, 1.33, 21.13], [1.33, 1.33, 21.13], [1.33, 3.98, 21.13], [3.98, 3.98, 21.13], [2.65, 0.0, 21.39], [0.0, 2.65, 23.04], [2.65, 0.0, 23.14], [0.0, 2.65, 24.79], [3.98, 1.33, 25.05], [1.33, 1.33, 25.05], [1.33, 3.98, 25.05], [3.98, 3.98, 25.05], [2.65, 10.61, 25.33], [0.01, 2.65, 26.95], [2.65, 10.59, 27.08], [5.3, 2.65, 28.67], [4.0, 1.34, 29.05], [1.31, 1.35, 29.07], [1.3, 3.96, 29.07], [4.0, 3.95, 29.05], [2.65, 0.01, 29.35], [2.68, 0.14, 31.05], [5.3, 7.95, 7.27], [0.01, 7.96, 8.95], [3.95, 6.6, 9.23], [1.35, 6.6, 9.23], [1.35, 9.31, 9.22], [3.94, 9.3, 9.22], [2.66, 5.3, 9.65], [5.3, 7.96, 11.28], [2.65, 5.3, 11.36], [0.0, 7.95, 13.03], [3.98, 6.63, 13.29], [1.33, 6.63, 13.29], [1.33, 9.28, 13.29], [3.98, 9.28, 13.29], [2.65, 5.3, 13.54], [0.0, 7.95, 15.2], [2.65, 5.3, 15.3], [0.0, 7.95, 16.95], [3.98, 6.63, 17.21], [1.33, 6.63, 17.21], [1.33, 9.28, 17.21], [3.98, 9.28, 17.21], [2.65, 5.3, 17.47], [0.0, 7.95, 19.12], [2.65, 5.3, 19.22], [0.0, 7.95, 20.87], [3.98, 6.63, 21.13], [1.33, 6.63, 21.13], [1.33, 9.28, 21.13], [3.98, 9.28, 21.13], [2.65, 5.3, 21.39], [0.0, 7.95, 23.04], [2.65, 5.3, 23.14], [0.0, 7.95, 24.79], [3.98, 6.63, 25.05], [1.33, 6.63, 25.05], [1.33, 9.28, 25.05], [3.98, 9.28, 25.05], [2.65, 5.3, 25.33], [0.01, 7.96, 27.0], [2.65, 5.32, 27.08], [5.3, 7.95, 28.73], [4.0, 6.65, 29.14], [1.31, 6.66, 29.16], [1.31, 9.26, 29.16], [4.0, 9.25, 29.14], [2.65, 5.29, 29.35], [2.68, 5.17, 31.05], [0.0, 6.27, 50.28], [1.41, 4.5, 49.89], [4.13, 6.27, 49.98], [2.93, 6.27, 49.65], [1.28, 8.04, 47.54], [2.78, 6.27, 47.22], [0.12, 4.5, 47.13], [4.27, 4.5, 46.73], [2.45, 6.31, 44.88], [3.98, 4.47, 44.38], [1.33, 6.24, 44.38], [0.21, 6.16, 43.88], [3.64, 8.08, 42.05], [5.17, 6.24, 41.55], [2.52, 4.47, 41.55], [1.4, 4.39, 41.05], [4.83, 6.31, 39.23], [1.06, 4.47, 38.73], [3.71, 6.24, 38.73], [2.59, 6.16, 38.23], [0.77, 7.97, 36.43], [2.26, 6.19, 35.92], [4.91, 4.41, 35.92], [3.77, 4.41, 35.45], [2.01, 6.27, 33.62], [3.56, 4.44, 33.09], [0.84, 6.27, 33.21], [5.0, 6.24, 32.81], [0.0, 9.8, 50.28], [1.41, 8.04, 49.89], [4.13, 9.81, 49.98], [2.93, 9.81, 49.65], [1.28, 0.97, 47.54], [2.78, 9.8, 47.22], [0.12, 8.04, 47.13], [4.27, 8.03, 46.73], [2.45, 9.85, 44.88], [3.98, 8.01, 44.38], [1.33, 9.77, 44.38], [0.21, 9.69, 43.88], [3.64, 1.01, 42.05], [5.17, 9.77, 41.55], [2.52, 8.0, 41.55], [1.4, 7.93, 41.05], [4.83, 9.85, 39.23], [1.06, 8.01, 38.73], [3.71, 9.77, 38.73], [2.59, 9.69, 38.23], [0.74, 0.92, 36.38], [2.26, 9.75, 35.92], [4.92, 7.97, 36.01], [3.78, 7.97, 35.58], [2.01, 9.66, 33.62], [3.56, 7.97, 33.24], [0.84, 9.67, 33.21], [5.0, 9.69, 32.81], [0.0, 2.73, 50.28], [1.41, 0.97, 49.89], [4.13, 2.74, 49.98], [2.93, 2.74, 49.65], [1.28, 4.5, 47.54], [2.78, 2.73, 47.22], [0.12, 0.97, 47.13], [4.27, 0.96, 46.73], [2.45, 2.78, 44.88], [3.98, 0.94, 44.38], [1.33, 2.7, 44.38], [0.21, 2.62, 43.88], [3.64, 4.54, 42.05], [5.17, 2.7, 41.55], [2.52, 0.93, 41.55], [1.4, 0.86, 41.05], [4.83, 2.78, 39.23], [1.06, 0.94, 38.73], [3.71, 2.7, 38.73], [2.59, 2.62, 38.23], [0.74, 4.42, 36.38], [2.25, 2.67, 35.85], [4.9, 0.92, 35.92], [3.77, 0.92, 35.45], [2.01, 2.66, 33.44], [3.56, 0.89, 33.09], [0.84, 2.66, 33.02], [5.0, 2.66, 32.61]], "largest_force_eV_per_A": 0.149}, "notes_on_the_results": {"warnings": ["The slab of WO₃ carries a field, by which its levels are put 0.14 eV lower at the interface than in its middle. The values are less sure for that.", "WO₃'s bare levels, and so the dipole, are those of its partly filled plane, and may be far from a real surface's. So may the line-up, where the crystals hardly bond.", "In r²SCAN's narrower gaps the two crystals' bands overlap, so charge that passes between them may make the offsets too small."]}, "run_times": ["structure search with the learned potential PET-MAD and D3 (180 atoms): 629 s on 16 vCPUs (AMD EPYC).", "r²SCAN+rVV10 potentials and edges of a bulk crystal in our DFT code, 2 runs (4 to 8 atoms): 4 to 8 s each on 16 vCPUs (AMD EPYC, Intel Xeon).", "HSE06 band edges of a bulk crystal in our DFT code, 2 runs (4 to 8 atoms): 5 to 6 s each on 16 vCPUs (AMD EPYC).", "r²SCAN+rVV10 relaxation of a slab in our DFT code, 3 runs (84 to 180 atoms): 118 to 2,027 s each on 16 vCPUs (AMD EPYC, Intel Xeon).", "r²SCAN+rVV10 single point of a slab in our DFT code, 3 runs (84 to 180 atoms): 41 to 202 s each on 16 vCPUs (AMD EPYC, Intel Xeon)."]}